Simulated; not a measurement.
{"formula": "Rb3Co2H9", "space_group": "P6_3/mmc", "property": "Bader charges", "method": {"name": "r²SCAN, with Bader's analysis of the density", "program": "our DFT code", "known_error": "In our tests on over 100 crystals, our DFT code's and VASP's mean charges of an element differed by 0.01 e in the median, and by about 0.3 e at most, in perchlorates, where our DFT code's match a calculation with all the electrons."}, "notes": ["Sites are numbered by element in the order of the structure's list, and are given only where an element's atoms differ by 0.05 e or more.", "A Bader charge is not an oxidation state: in a salt it's usually smaller, and in an alloy it also counts how the atoms share the space.", "Our own script averages the atoms' charges, and gives any maximum of the density on a bond between two like atoms of a non-metal or metalloid to those atoms.", "The remaining notes are on the crystal's structure and ground state.", "The gap in r²SCAN is typically 20 to 30% too narrow, by our tests."], "structure": {"cell": {"a": 5.845, "c": 14.08}, "sites": [["Rb", "2b", 0, 0, 0.25], ["Rb", "4f", "1/3", "2/3", 0.0847], ["Co", "4f", "1/3", "2/3", 0.6712], ["H", "6h", 0.5418, 0.0836, 0.25], ["H", "12k", 0.2175, 0.435, 0.605]], "relaxed_in": "r²SCAN", "starting_structure": "a guess, made by putting other elements into a known structure and scaling its cell"}, "values": {"mean_charges_e": {"Rb": 0.82, "Co": 0.5, "H": -0.38}, "charges_of_unlike_sites_e": {"H1": -0.42, "H2": -0.37}, "mean_basin_volumes_Å3": {"Rb": 28.5, "Co": 11.8, "H": 10.2}}, "ground_state": {"method": "r²SCAN", "program": "our DFT code", "energy_above_hull_meV_per_atom": 0, "magnetic_order": "none"}, "notes_on_the_results": {"notes": ["The basins leave out 4% of the cell, where the density is under 0.001 electrons per bohr³."]}, "run_times": {"this_property": ["Our DFT code, r²SCAN single point with Bader charges (28 atoms, 147 k-points): 41 s on 4 vCPUs (Intel Xeon)."]}}